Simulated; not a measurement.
{"formula": "CuPt2F12", "space_group": "P-1", "property": "dielectric response", "method": {"name": "PBEsol+U (U = 7 eV on Cu) perturbation theory, at 0 K", "program": "dft", "known_error": "In our tests of PBEsol on magnetic insulators, nearly all with a U, the electronic permittivity was typically 17% above the measured one (17 crystals, whose mean errors ran from 5 to 40%), and the static one typically 15% off, mostly too high, and at worst by about 43% (19, many measured at room temperature), but no tested crystal was made of layers or chains or had a moment on a 4d or 5d metal."}, "notes": ["HSE06, or a U, can also open a gap in a crystal that is really a metal, and an insulator's response then doesn't apply to it.", "The remaining notes are on the crystal's structure and ground state.", "Without a U, r²SCAN+rVV10 can turn an insulating oxide or halide with moments into a metal.", "r²SCAN+rVV10 can give a metal moments that are too large, or that the real one lacks, and can choose the wrong order."], "caution": "Some of these results are doubtful; see the notes after them.", "values": {"static_permittivity": null, "electronic_permittivity": null, "ionic_permittivity": null, "refractive_index": null, "principal_refractive_indices": null, "birefringence": null, "reflectance_below_the_gap": null, "electronic_polarisability_Å3_per_formula_unit": null, "static_permittivity_tensor": null, "electronic_permittivity_tensor": null, "born_charges_e": null, "infrared_active_frequencies_cm-1": null, "permittivity_that_each_adds": null, "other_optical_frequencies_cm-1": null, "highest_polar_longitudinal_frequency_cm-1": null}, "structure": {"cell": {"a": 4.842, "b": 5.283, "c": 8.258, "alpha": 73.67, "beta": 89.55, "gamma": 63.22}, "sites": [["Cu", "1a", 0, 0, 0], ["Pt", "2i", 0.2518, 0.5052, 0.7479], ["F", "2i", 0.0394, 0.2511, 0.4465], ["F", "2i", 0.0355, 0.2492, 0.1231], ["F", "2i", 0.0439, 0.2502, 0.794], ["F", "2i", 0.4468, 0.7469, 0.7033], ["F", "2i", 0.4561, 0.7505, 0.0418], ["F", "2i", 0.4812, 0.7404, 0.3693]], "relaxed_in": "r²SCAN+rVV10", "starting_structure": "a guess, made by putting other elements into another crystal's structure, and relaxing or resizing it with learned potentials"}, "ground_state": {"method": "r²SCAN+rVV10", "program": "dft", "energy_above_hull_meV_per_atom": 0, "magnetic_order": "ferromagnetic"}, "notes_on_the_results": {"notes": ["No permittivity is given. In r²SCAN+rVV10 the gap is under 0.3 eV, so the crystal was relaxed again in PBEsol+U, with a U of 7 eV on Cu. These results are for that crystal, and the structure that is given is the one from which it began. The new cell is 12.6% larger. In PBEsol+U the crystal has no gap, so it screens a steady field completely.", "The crystal has no gap in r²SCAN+rVV10, and a separate run found one of 0.68 eV in HSE06. That gap is without spin–orbit coupling, which could narrow or close it."]}, "run_times": {"this_property": ["PBEsol+U single point, 4 runs (15 atoms, spin-polarised): from 19 s (32 k-points, light settings) to 40 s (60 k-points) on 4 vCPUs (Intel Xeon), summing to 1.9 min.", "PBEsol+U search for the lowest filling of the orbitals, 2 runs (15 atoms, 18 k-points, spin-polarised, light settings): 22 to 87 s each on 4 vCPUs (Intel Xeon).", "PBEsol+U relaxation, 3 runs (15 atoms, spin-polarised): from 24 s (450 k-points, 2 steps) to 89 s (224 k-points, 13 steps) on 16 vCPUs, summing to 2.4 min.", "PBEsol+U single point with band energies, 3 runs (15 atoms, 450 k-points, spin-polarised): from 58 s (bands at 46 k-points) to 84 s (bands at 562 k-points) on 16 vCPUs (Intel Xeon), summing to 3.5 min.", "Together these used 1.8 vCPU-hours."]}}